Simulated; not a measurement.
{"material": "R-3 YI₃(0001) on R-3m UO₂F₂(0001)", "family": "junctions of semiconductors and insulators", "design": {"substrate": "UO2F2", "film": "YI3", "fit": 1}, "method": "One abrupt interface between two stoichiometric slabs in vacuum, at 0 K, with the film strained to the substrate. Indices are on the axes of each space group's standard setting. Each crystal was relaxed beforehand in r²SCAN+rVV10 in VASP. The learned potential PET-MAD ranked its faces and endings, and with D3 chose the arrangement, and but for magnetic metals and some other magnets set the film's thinning and inner displacements and each slab's far face, which DFT holds as they are. r²SCAN+rVV10 in our DFT code (PAW, 480 eV, dipole correction) relaxed up to 6 Å on each side of the interface, and the same atoms of each slab alone, for up to three pairs of endings. The values are those of the pair with the highest work of separation less the cost of its two cuts, which is the potential's less what the bare slabs gain in DFT. Band edges are those of the unstrained bulk crystals in HSE06, plus any spin–orbit shift from r²SCAN in VASP, lined up by the atoms' potentials in each slab's middle, and followed to the interface along any field there.", "check_against_measurements": {"summary": "The valence offsets were compared with published measurements on 103 pairs, whatever face was measured, and the conduction offsets on 40, many of them derived from measured gaps. They were 0.91 and 0.93 eV off (root mean square). Half of the valence offsets were within 0.38 eV, but 19 missed by over 1 eV, and the worst by 3.9 eV. Sorted afterwards, those with a face that is said to be made neutral by a partly filled plane, or with a warning of a field, did no better than predicting no change, and those with a gap of over 6 eV were about 1.2 eV off. The work and the dipole are unchecked. About a fifth of the library was added after this comparison: most of its magnets, ordered alloys and semimetals, every crystal of over 24 atoms, and those with Pr, Nd or a noble gas.", "properties": {"valence offset": {"bar": "missed, with a mean error in a change of 0.92 eV, against a bar of 0.35 and 1.76 for predicting no change", "least_change_taken_as_resolved": "0.95 eV"}, "conduction offset": {"bar": "missed, with a mean error in a change of 0.70 eV, against a bar of 0.35 and 1.42 for predicting no change", "least_change_taken_as_resolved": "0.95 eV"}}}, "known_limit": "Our DFT code often warns that a k-mesh, which is shifted off Γ, lacks the crystal's symmetry. For 107 bulk crystals with that warning, the HSE06 gaps were within 0.1 eV of VASP's. Its effect on the slabs is untested.", "warnings": ["Nothing tests how far the two crystals would react in time, or whether this interface could be grown. Other faces, endings or oxygen contents can give very different values."], "substrate": {"formula": "UO2F2", "space_group": "R-3m", "lattice_lengths_A": [4.2, 4.2, 14.822], "face": "(0001)", "cells_in_the_ending": 1, "outer_planes_before_relaxing": "O, UF₂ at 1.8 Å", "on_the_relaxed_bare_face": "each element's outermost atom lies at a depth of 0.0 Å for O, 1.7 Å for F and 1.7 Å for U", "hse06_gap_eV": 4.31, "r2scan_rvv10_gap_without_spin_orbit_coupling_eV": 2.63, "spin_orbit_coupling_included": true, "bare_ionisation_energy_eV": 9.97, "bare_electron_affinity_eV": 5.66}, "film": {"formula": "YI3", "space_group": "R-3", "lattice_lengths_A": [7.508, 7.508, 20.867], "face": "(0001)", "cells_in_the_ending": 1, "outer_planes_before_relaxing": "I₃, Y₂ at 1.8 Å", "on_the_relaxed_bare_face": "each element's outermost atom lies at a depth of 0.0 Å for I and 1.8 Å for Y", "note": "The lattice lengths are the unstrained crystal's, and the bare levels the strained film's.", "hse06_gap_eV": 3.38, "r2scan_rvv10_gap_without_spin_orbit_coupling_eV": 3.11, "spin_orbit_coupling_included": true, "bare_ionisation_energy_eV": 6.62, "bare_electron_affinity_eV": 3.24}, "fit": "1 cell of YI₃(0001) on 3 of UO₂F₂(0001), with [11-20] along [10-10], in 45.8 Å² and 84 atoms; the film is strained by −3.1% and −3.1% in the plane and +1.8% along its normal", "values": {"valence_offset_eV": 3.22, "conduction_offset_eV": 2.29, "work_of_separation_J_per_m2": 0.18, "shortest_distance_across_A": 3.61, "interface_dipole_eV": -0.13, "alignment": "staggered (type II), with the lower conduction edge in UO₂F₂ and the higher valence edge in YI₃"}, "standard_errors": {}, "definitions": {"valence_offset_eV": "The film's valence edge less the substrate's.", "conduction_offset_eV": "The film's conduction edge less the substrate's.", "work_of_separation_J_per_m2": "The energy to part the interface into two relaxed slabs, with the film still strained.", "shortest_distance_across_A": "The shortest distance between an atom of the substrate and one of the film.", "interface_dipole_eV": "How far joining raises the film's levels against the substrate's, from where a common vacuum level puts them."}, "search": ["the learned potential PET-MAD, with D3's dispersion, relaxed 32 placings, and has a work of separation of 0.24 J/m² for this one", "UO₂F₂ ends, before relaxing and in one cell of its face, in O, UF₂ at 1.8 Å", "YI₃ ends, before relaxing and in one cell of its face, in I₃, Y₂ at 1.8 Å"], "other_endings": [], "bonding": "shortest distance across 3.61 Å (I–O, the film's atom first); contacts within 1.17 times their covalent radii and 0.7 Å of both atoms' shortest: none", "structure": {"cell_A": [[0.0, 7.275, 0.0], [-6.3, -3.638, 0.0], [0.0, 0.0, 53.76]], "symbols": "O F U F O O F U F O O F U F O O F U F O O F U F O O F U F O O F U F O O F U F O O F U F O O F U F O O F U F O O F U F O I I I Y Y I I I I I I Y Y I I I I I I Y Y I I I", "substrate_atoms": 60, "positions_from_the_learned_potential_A": [[-6.29, 3.62, 7.45], [-4.2, 2.41, 9.19], [-6.3, 3.63, 9.21], [-2.1, 1.2, 9.24], [-4.19, -0.0, 10.96], [-4.2, 2.42, 12.44], [-2.1, 1.21, 14.18], [-4.2, 2.42, 14.21], [-0.0, 0.0, 14.24], [-4.2, 2.42, 15.97], [-2.1, 1.21, 17.38], [-0.0, 0.0, 19.12], [-2.1, 1.21, 19.15], [-4.2, 2.42, 19.18], [-2.1, 1.22, 20.91], [-2.11, 3.65, 22.39], [-4.22, 2.44, 24.14], [-4.22, 0.02, 24.15], [-2.12, 1.23, 24.19], [-4.22, 0.02, 25.92], [-2.09, 3.62, 7.45], [-6.3, -1.23, 9.19], [-2.1, 3.63, 9.21], [-4.2, 4.84, 9.24], [-6.29, 3.63, 10.96], [-0.0, 2.42, 12.44], [-4.2, -2.42, 14.18], [-0.0, 2.42, 14.21], [-2.1, 3.64, 14.24], [-6.3, -1.21, 15.97], [-4.2, -2.42, 17.38], [-2.1, 3.64, 19.12], [-4.2, -2.42, 19.15], [-0.0, 2.42, 19.18], [-4.2, -2.42, 20.91], [-4.21, 0.02, 22.4], [-0.02, 2.44, 24.14], [-0.02, 0.02, 24.15], [-4.22, -2.41, 24.2], [-0.02, 0.02, 25.92], [-4.19, -0.01, 7.45], [-2.1, 6.05, 9.19], [-4.2, -0.01, 9.21], [-6.3, 1.2, 9.24], [-2.09, 3.63, 10.96], [-2.1, -1.21, 12.44], [-0.0, 4.85, 14.18], [-2.1, -1.21, 14.21], [-4.2, 0.0, 14.24], [-2.1, -1.21, 15.97], [-0.0, 4.85, 17.38], [-4.2, 0.0, 19.12], [-0.0, 4.85, 19.15], [-2.1, -1.21, 19.18], [-6.3, 1.22, 20.91], [-0.01, 0.02, 22.4], [-2.12, -1.2, 24.14], [-2.12, 3.66, 24.15], [-0.02, 4.87, 24.2], [-2.12, 3.66, 25.92], [-0.1, 2.5, 46.3], [-4.29, 2.52, 46.31], [-2.17, -1.14, 46.31], [-2.19, 3.72, 44.52], [-0.09, 0.08, 44.52], [-2.17, 1.3, 42.73], [-4.29, -2.37, 42.73], [-0.11, 4.94, 42.73], [-4.31, 2.5, 39.27], [-2.19, -1.1, 39.27], [-0.06, 2.5, 39.27], [-0.09, 0.09, 37.48], [-4.29, 0.09, 37.47], [-0.06, 4.95, 35.68], [-2.18, 1.27, 35.68], [-4.31, -2.33, 35.68], [-2.18, -1.16, 32.22], [-0.06, 2.52, 32.22], [-4.24, 2.48, 32.21], [-4.26, 0.06, 30.4], [-2.16, 3.7, 30.4], [-4.25, -2.36, 28.66], [-0.05, 4.92, 28.66], [-2.15, 1.27, 28.66]], "relaxed_positions_A": [[-6.29, 3.62, 7.45], [-4.2, 2.41, 9.19], [-6.3, 3.63, 9.21], [-2.1, 1.2, 9.24], [-4.19, -0.0, 10.96], [-4.2, 2.42, 12.44], [-2.1, 1.21, 14.18], [-4.2, 2.42, 14.21], [0.0, 0.0, 14.24], [-4.2, 2.42, 15.97], [-2.1, 1.21, 17.38], [0.0, 0.0, 19.12], [-2.1, 1.21, 19.15], [-4.2, 2.42, 19.18], [-2.1, 1.21, 20.9], [-2.11, 3.65, 22.42], [-4.21, 2.44, 24.14], [-4.21, 0.02, 24.16], [-2.11, 1.23, 24.19], [-4.22, 0.02, 25.91], [-2.09, 3.62, 7.45], [-6.3, -1.23, 9.19], [-2.1, 3.63, 9.21], [-4.2, 4.84, 9.24], [-6.29, 3.63, 10.96], [0.0, 2.42, 12.44], [-4.2, -2.42, 14.18], [0.0, 2.42, 14.21], [-2.1, 3.64, 14.24], [-6.3, -1.21, 15.97], [-4.2, -2.42, 17.38], [-2.1, 3.64, 19.12], [-4.2, -2.42, 19.15], [0.0, 2.42, 19.18], [-4.2, -2.42, 20.9], [-4.21, 0.01, 22.42], [-0.01, 2.44, 24.14], [-0.01, 0.02, 24.17], [-4.21, -2.41, 24.19], [-0.02, 0.02, 25.92], [-4.19, -0.01, 7.45], [-2.1, 6.05, 9.19], [-4.2, -0.01, 9.21], [-6.3, 1.2, 9.24], [-2.09, 3.63, 10.96], [-2.1, -1.21, 12.44], [0.0, 4.85, 14.18], [-2.1, -1.21, 14.21], [-4.2, 0.0, 14.24], [-2.1, -1.21, 15.97], [0.0, 4.85, 17.38], [-4.2, 0.0, 19.12], [0.0, 4.85, 19.15], [-2.1, -1.21, 19.18], [-6.3, 1.22, 20.9], [-0.01, 0.01, 22.42], [-2.11, -1.2, 24.14], [-2.11, 3.65, 24.17], [-0.01, 4.87, 24.19], [-2.12, 3.66, 25.91], [-0.08, 2.48, 46.28], [-4.26, 2.51, 46.29], [-2.15, -1.16, 46.29], [-2.17, 3.7, 44.5], [-0.07, 0.06, 44.5], [-2.15, 1.28, 42.72], [-4.26, -2.38, 42.72], [-0.08, 4.92, 42.72], [-4.28, 2.48, 39.25], [-2.16, -1.12, 39.25], [-0.03, 2.48, 39.25], [-0.06, 0.07, 37.46], [-4.26, 0.07, 37.45], [-0.04, 4.93, 35.66], [-2.16, 1.25, 35.66], [-4.29, -2.35, 35.66], [-2.16, -1.16, 32.2], [-0.05, 2.5, 32.2], [-4.24, 2.48, 32.2], [-4.25, 0.06, 30.41], [-2.15, 3.7, 30.41], [-4.25, -2.36, 28.63], [-0.05, 4.91, 28.63], [-2.15, 1.27, 28.63]], "largest_force_eV_per_A": 0.009}, "run_times": ["structure search with the learned potential PET-MAD and D3 (84 atoms): 236 s on 16 vCPUs (AMD EPYC).", "r²SCAN+rVV10 potentials and edges of a bulk crystal in our DFT code (5 atoms): 5 s on 16 vCPUs (AMD EPYC).", "HSE06 band edges of a bulk crystal in our DFT code (5 atoms): 25 s on 16 vCPUs (AMD EPYC).", "r²SCAN+rVV10 potentials and edges of a bulk crystal in our DFT code (8 atoms): 7 s on 16 vCPUs (AMD EPYC).", "HSE06 band edges of a bulk crystal in our DFT code (8 atoms): 19 s on 16 vCPUs (Intel Xeon).", "r²SCAN+rVV10 relaxation of a slab in our DFT code, 2 runs (60 to 84 atoms): 263 to 4,874 s each on 16 vCPUs (AMD EPYC).", "r²SCAN+rVV10 single point of a slab in our DFT code, 2 runs (60 to 84 atoms): 101 to 1,221 s each on 16 vCPUs (AMD EPYC).", "r²SCAN+rVV10 relaxation of a slab in our DFT code (24 atoms): 33 s on 16 vCPUs (AMD EPYC).", "r²SCAN+rVV10 single point of a slab in our DFT code (24 atoms): 16 s on 16 vCPUs (AMD EPYC)."]}